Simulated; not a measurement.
{"property": "ideal shear strength", "host": "In2O3", "host_structure": "bixbyite-type", "load": "shear on (0 1 1) along [1 1 -1]", "series": ["Ideal strengths of bixbyite-type In2O3", "The ideal strength of bixbyite-type crystals in shear on (0 1 1) along [1 1 -1]"], "definition": "The crystal's (0 1 1) planes, whose normal is z, are sheared evenly towards [1 1 -1], which is x, with its atoms and the other five stresses relaxed. The ideal strength is the first peak of the true stress against the engineering strain, along a path that keeps the cell's periodicity and the symmetry that the load leaves. It is an upper bound for a crystal with no defects, and real ones usually fail far below it.", "method": "r²SCAN, PBEsol and RPBE each relaxed the crystal and followed its own path, in VASP 6.6.1 (a patched build), in a cell of 40 atoms with 32 k-points and Gaussian smearing of 0.07 eV. All values are from plane waves to 600 eV and the PAW datasets In_d_GW and O_GW_new. Stresses were corrected for the basis's Pulay stress. An optimiser of ours relaxed whatever the load's symmetry leaves free, until what was left should change the stress by about 1% or 0.02 GPa, though a point, even the peak, can be some 6% high where the crystal is about to give way. The highest point was then nudged, within that symmetry, and relaxed again more tightly. A fall of under 2% or 0.03 GPa isn't counted as a peak. The peak is the highest calculated point, so its strain can be off by half a step, and its stress can be about 2% low. HSE06 is a single point at r²SCAN's peak, on 8 k-points. Its stress is the slope of its energy along that path, with r²SCAN's change to the finer mesh added, so it only estimates its own peak. The runs had no spin. Gaps are those on the k-mesh. There is no spin–orbit coupling, zero-point motion or temperature.", "known_errors": "On the cases calculated so far, the main method missed its check against published measurements, most of them taken from abstracts or at second hand: a crystal's lowest limit in shear differed from the stress at an indenter's first pop-in by 38% (1.9 GPa) at the median of 22 crystals, and was the higher in 12, and the order was right in 83% of the pairs whose measurements differ by over 30%. In a sample of cases, a finer k-mesh with less smearing moved most peaks by under 1%, but several metals' by up to 7%. Where a curve pauses, the mesh can also decide whether that pause counts as the first peak, and so change the value severalfold. Single points in a second code, our DFT code, on the same structures gave most peak stresses within 2%, and all over 1 GPa within 6%. Where PBEsol's peak was estimated in the same way as HSE06's, as a test, it missed that functional's own by 1% at the median, but by over 10% in a few cases.", "peak_stress_GPa": {"r2SCAN": 12.6, "PBEsol": 11.9, "RPBE": 9.77, "HSE06": 12.5}, "agreement": "The methods span 2.83 GPa, or 24% of their mean size.", "strain_at_the_peak_percent": {"r2SCAN": 24.5, "PBEsol": 26.2, "RPBE": 22.8}, "how_the_path_ends": {"r2SCAN, PBEsol and RPBE": "The stress passes through a smooth peak."}, "earlier_instability": "Whether a distortion that the path forbids sets in earlier wasn't tested.", "peak_stress_over_modulus_under_this_load_r2SCAN": 0.196, "unstrained_crystal": {"space_group": "Ia-3 (206)", "conventional_cell_to_which_the_indices_refer": {"r2SCAN": {"a_ang": 10.159}, "PBEsol": {"a_ang": 10.159}, "RPBE": {"a_ang": 10.379}}, "modulus_under_this_load_from_the_elastic_constants_r2SCAN_GPa": 64, "the_same_from_a_parabola_through_the_path's_first_three_points_r2SCAN_GPa": 64, "structure_r2SCAN": {"cell_ang": [[-2.933, 4.147, 7.183], [-2.933, -8.294, 0.0], [8.798, 0.0, 0.0]], "atoms_ang": ["In 1.466 -2.074 3.592", "In -1.466 2.074 3.592", "In 4.399 0.000 0.000", "In -1.466 -4.147 0.000", "In 1.267 -4.902 1.796", "In -4.200 -3.392 5.387", "In 4.200 -0.141 3.348", "In 4.598 -6.080 0.244", "In -1.267 -0.896 5.144", "In 4.200 2.970 5.631", "In 1.665 0.755 5.387", "In 7.132 -0.755 1.796", "In -1.267 -4.006 3.835", "In -1.665 1.933 6.939", "In 4.200 -3.251 2.040", "In -1.267 -7.117 1.552", "O 0.954 -4.179 3.856", "O 3.361 -5.211 5.226", "O -2.072 -2.832 5.549", "O -2.243 -0.219 6.918", "O 3.622 -2.194 3.913", "O 3.793 -2.073 6.861", "O 3.361 -5.310 1.900", "O 0.954 -7.012 1.691", "O 0.861 -1.316 5.548", "O 0.690 -3.809 7.126", "O 3.886 0.824 5.227", "O 6.293 0.154 3.649", "O 1.979 0.032 3.327", "O -0.428 1.064 1.957", "O 5.004 -1.315 1.634", "O 5.175 -3.929 0.265", "O -0.690 -1.954 3.270", "O -0.861 -2.074 0.322", "O -0.428 1.163 5.283", "O 1.979 2.865 5.492", "O 2.072 -2.831 1.636", "O 2.243 -0.339 0.057", "O -0.954 -4.971 1.956", "O -3.361 -4.301 3.535"]}}, "path_r2SCAN": {"columns": ["strain_percent", "stress_GPa", "energy_meV_per_atom", "volume_change_percent", "strain_along_z_percent", "the_In–O_bond_that_stretches_most_ang", "gap_eV"], "rows": ["0.0 | 0.0 | 0.0 | 0.0 | 0.0 | 2.228 | 1.65", "1.4 | 0.89 | 0.5 | 0.0 | 0.0 | 2.237 | 1.65", "3.5 | 2.23 | 3.2 | 0.0 | 0.0 | 2.252 | 1.63", "7.0 | 4.42 | 12.8 | -0.1 | -0.1 | 2.283 | 1.56", "10.5 | 6.53 | 28.5 | -0.2 | -0.2 | 2.321 | 1.47", "14.0 | 8.53 | 50.1 | -0.3 | -0.3 | 2.37 | 1.37", "17.5 | 10.3 | 77.3 | -0.4 | -0.4 | 2.44 | 1.28", "21.0 | 11.7 | 109.4 | -0.5 | -0.5 | 2.565 | 1.2", "24.5 | 12.6 | 144.7 | -0.3 | -0.3 | 2.789 | 1.13", "28.0 | 12.1 | 180.3 | 0.6 | 0.9 | 3.048 | 1.09"]}, "path_PBEsol_strain_percent_and_stress_GPa": "0.0 0.0; 1.4 0.83; 3.5 2.1; 7.0 4.15; 10.5 6.15; 14.0 8.04; 17.5 9.72; 21.0 11.1; 24.5 11.9; 26.2 11.9; 26.7 11.8; 27.1 11.5; 28.0 11.4", "path_RPBE_strain_percent_and_stress_GPa": "0.0 0.0; 1.4 0.78; 3.5 1.95; 7.0 3.86; 10.5 5.69; 14.0 7.37; 17.5 8.76; 21.0 9.63; 22.8 9.77; 23.6 9.77; 24.5 9.08", "at_the_highest_stress_r2SCAN": {"space_group": "P-1 (2)", "stresses_xx_yy_zz_yz_xz_xy_GPa_tension_positive": [0.0, -0.01, 0.0, 0.0, 12.6, 0.01], "bonds_in_the_cell_with_their_lengths_unstrained_and_here_ang": ["2 In–O: 2.23 to 2.79", "2 In–O: 2.18 to 2.52", "2 In–O: 2.23 to 2.51", "2 In–O: 2.23 to 2.42", "2 In–O: 2.18 to 2.34", "2 In–O: 2.21 to 2.37", "2 In–O: 2.18 to 2.33", "31 more sets", "2 In–O: 2.23 to 2.12", "2 In–O: 2.18 to 2.07", "2 In–O: 2.18 to 2.06"], "structure": {"cell_ang": [[-1.422, 4.233, 7.161], [-2.385, -8.339, 0.0], [8.748, 0.0, 0.0]], "atoms_ang": ["In 2.471 -2.053 3.581", "In -0.711 2.117 3.581", "In 4.374 0.000 0.000", "In -1.192 -4.170 0.000", "In 2.073 -4.908 1.664", "In -2.711 -3.309 5.351", "In 5.016 -0.073 3.325", "In 4.954 -6.114 0.205", "In 0.017 -0.837 5.038", "In 5.299 3.093 5.439", "In 2.869 0.802 5.497", "In 7.652 -0.797 1.810", "In -0.074 -4.033 3.836", "In -0.012 2.008 6.957", "In 4.924 -3.269 2.123", "In -0.358 -7.199 1.722", "O 2.106 -4.155 3.771", "O 5.001 -5.185 5.310", "O -0.544 -2.860 5.541", "O -0.493 -0.136 6.932", "O 4.554 -2.229 3.995", "O 5.580 -1.877 6.723", "O 4.183 -5.407 2.142", "O 1.886 -7.004 1.568", "O 2.143 -1.213 5.735", "O 2.797 -3.796 6.976", "O 5.030 1.029 5.106", "O 7.136 0.011 3.752", "O 2.835 0.049 3.390", "O -0.060 1.079 1.851", "O 5.485 -1.246 1.620", "O 5.434 -3.970 0.229", "O 0.387 -1.877 3.166", "O -0.638 -2.229 0.438", "O 0.758 1.301 5.019", "O 3.055 2.898 5.593", "O 2.798 -2.893 1.426", "O 2.144 -0.310 0.185", "O -0.088 -5.135 2.055", "O -2.195 -4.117 3.409"]}}, "gaps_there_on_HSE06's_mesh_eV": {"HSE06": 2.05, "r2SCAN": 1.13}, "run_times": ["r²SCAN relaxation of the crystal, in VASP (40 atoms): 2,118 s on 32 vCPUs (Intel Xeon).", "r²SCAN relaxations along the path, in VASP, 8 runs (40 atoms): 1,402 to 8,767 s each on 32 vCPUs (AMD EPYC, Intel Xeon).", "HSE06 single point at the peak, in VASP (40 atoms): 15,486 s on 32 vCPUs (Intel Xeon).", "r²SCAN single point at the peak, in VASP (40 atoms): 603 s on 32 vCPUs (AMD EPYC).", "r²SCAN phonons and stiffness of the unstrained crystal, in VASP (40 atoms): 32,089 s on 32 vCPUs (AMD EPYC).", "PBEsol relaxation of the crystal, in VASP (40 atoms): 697 s on 32 vCPUs (AMD EPYC).", "PBEsol relaxations along the path, in VASP, 9 runs (40 atoms): 1,215 to 4,389 s each on 32 vCPUs (AMD EPYC, Intel Xeon).", "RPBE relaxation of the crystal, in VASP (40 atoms): 916 s on 32 vCPUs (AMD EPYC).", "RPBE relaxations along the path, in VASP, 8 runs (40 atoms): 1,354 to 6,475 s each on 32 vCPUs (AMD EPYC, Intel Xeon)."]}